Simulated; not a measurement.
{"series": "Selective deposition: HfCp₂Me₂ [bis(cyclopentadienyl)dimethylhafnium] on a layer of each inhibitor on amorphous SiO₂ with 4.1 OH per nm²", "what_changes": "the inhibitor", "about": "These values are gathered from the members' own records, and the series may have further members that aren't given here. A pair of members is compared in the methods that have both. The methods disagree on it if two put it in opposite orders, each by more than any stated margin, and it's otherwise too close to tell if one is within that margin. Signs are counted likewise. A percentage is null where the mean size is within the margin. Agreement between methods doesn't show that they're right.", "quantities": [{"quantity": "the whole precursor's adsorption energy on the full layer, in eV", "methods_and_checks": ["Plane-wave PAW DFT on slabs in the DFT code. Learned potentials proposed the structures, r²SCAN+rVV10 converged them, and any other method is a single point on those. Energies have no zero-point terms. Each member has the fastest of its searched reactions, by transition-state theory at 250 °C and 10 Pa, so the sort can change along the series. A product can fall back until its by-product leaves, or until a further step uses it up, which is assumed to take a second. An H atom that splits off an arriving molecule on a metal is assumed not to return. The layer is one packing in a small periodic cell, on an ideal slab, and a missing molecule repeats in every cell. A real layer has a range of gaps, and boundaries and dirt, and can spread aside to make room. A co-reactant can also change it, as by hydrolysing a silane's remaining ligands. So these numbers don't say whether a real film grows. No barrier in a layer has been checked against a measurement. Forty cases on layers were searched again, from another seed and with twice the effort. In r²SCAN+rVV10, 76 bound states moved by 0.06 eV on average (5% of the binding), and three were lower by 0.2 to 0.9 eV. 126 reactions' tops moved by 0.15 eV (13% of their mean distance from the gas's level): 12 were lower by 0.2 to 1.3 eV, and 14 higher by 0.2 to 1.0. So the fastest rate at 250 °C moved over a hundredfold on 17 of 75 faces. Both searches share their potentials and their rules for sites, and can miss the same path. These are calculated steps on ideal slabs, and no forecast of whether or where a film grows, even where the methods agree. A rule that we built on such steps called 22 of 50 published cases of selective deposition rightly (44%), where always saying “no selectivity” gets 25."], "members": [{"member": "AcOH [acetic acid]", "r²SCAN+rVV10": -0.8, "rev-vdW-DF2": -0.69, "optB88-vdW": -1.02, "HSE06-D3(BJ)": -0.8, "ωB97M-V": -0.9}, {"member": "BuPO₃H₂ [butylphosphonic acid]", "r²SCAN+rVV10": -0.83, "rev-vdW-DF2": -0.77, "optB88-vdW": -1.1, "HSE06-D3(BJ)": -0.85, "ωB97M-V": -0.98}, {"member": "Si(nPr)(OMe)₃ [trimethoxy(propyl)silane]", "r²SCAN+rVV10": -0.59, "rev-vdW-DF2": -0.56, "optB88-vdW": -0.83, "HSE06-D3(BJ)": -0.64, "ωB97M-V": -0.7}, {"member": "SiMe₂(NMe₂)₂ [bis(dimethylamino)dimethylsilane]", "r²SCAN+rVV10": -0.84, "rev-vdW-DF2": -0.79, "optB88-vdW": -1.15, "HSE06-D3(BJ)": -0.92, "ωB97M-V": -0.96}, {"member": "SiMe₃(NMe₂) [(dimethylamino)trimethylsilane]", "r²SCAN+rVV10": -0.58, "rev-vdW-DF2": -0.5, "optB88-vdW": -0.8, "HSE06-D3(BJ)": -0.65, "ωB97M-V": -0.71}], "agreement": {"margin": 0.1, "all methods": {"on_each_member's_sign": {"agree": 5, "disagree": 0}, "on_each_pair's_order": {"agree": 6, "disagree": 0, "too_close_to_tell": 4}}, "rev-vdW-DF2 against r²SCAN+rVV10": {"on_each_member's_sign": {"agree": 5, "disagree": 0}, "on_each_pair's_order": {"agree": 6, "disagree": 0, "too_close_to_tell": 4}, "mean_difference": 0.066, "mean_absolute_difference_as_percent_of_the_mean_size": 9.1, "mean_absolute_difference_in_changes_between_members_as_percent_of_their_mean_size": 25.0}, "optB88-vdW against r²SCAN+rVV10": {"on_each_member's_sign": {"agree": 5, "disagree": 0}, "on_each_pair's_order": {"agree": 6, "disagree": 0, "too_close_to_tell": 4}, "mean_difference": -0.252, "mean_absolute_difference_as_percent_of_the_mean_size": 34.6, "mean_absolute_difference_in_changes_between_members_as_percent_of_their_mean_size": 30.3}, "HSE06-D3(BJ) against r²SCAN+rVV10": {"on_each_member's_sign": {"agree": 5, "disagree": 0}, "on_each_pair's_order": {"agree": 6, "disagree": 0, "too_close_to_tell": 4}, "mean_difference": -0.044, "mean_absolute_difference_as_percent_of_the_mean_size": 6.0, "mean_absolute_difference_in_changes_between_members_as_percent_of_their_mean_size": 27.6}, "ωB97M-V against r²SCAN+rVV10": {"on_each_member's_sign": {"agree": 5, "disagree": 0}, "on_each_pair's_order": {"agree": 6, "disagree": 0, "too_close_to_tell": 4}, "mean_difference": -0.122, "mean_absolute_difference_as_percent_of_the_mean_size": 16.8, "mean_absolute_difference_in_changes_between_members_as_percent_of_their_mean_size": 15.8}}}, {"quantity": "the energy of the fastest reaction's top on the full layer, from the reactants, in eV", "methods_and_checks": ["Plane-wave PAW DFT on slabs in the DFT code. Learned potentials proposed the structures, r²SCAN+rVV10 converged them, and any other method is a single point on those. Energies have no zero-point terms. Each member has the fastest of its searched reactions, by transition-state theory at 250 °C and 10 Pa, so the sort can change along the series. A product can fall back until its by-product leaves, or until a further step uses it up, which is assumed to take a second. An H atom that splits off an arriving molecule on a metal is assumed not to return. The layer is one packing in a small periodic cell, on an ideal slab, and a missing molecule repeats in every cell. A real layer has a range of gaps, and boundaries and dirt, and can spread aside to make room. A co-reactant can also change it, as by hydrolysing a silane's remaining ligands. So these numbers don't say whether a real film grows. No barrier in a layer has been checked against a measurement. Forty cases on layers were searched again, from another seed and with twice the effort. In r²SCAN+rVV10, 76 bound states moved by 0.06 eV on average (5% of the binding), and three were lower by 0.2 to 0.9 eV. 126 reactions' tops moved by 0.15 eV (13% of their mean distance from the gas's level): 12 were lower by 0.2 to 1.3 eV, and 14 higher by 0.2 to 1.0. So the fastest rate at 250 °C moved over a hundredfold on 17 of 75 faces. Both searches share their potentials and their rules for sites, and can miss the same path. These are calculated steps on ideal slabs, and no forecast of whether or where a film grows, even where the methods agree. A rule that we built on such steps called 22 of 50 published cases of selective deposition rightly (44%), where always saying “no selectivity” gets 25."], "members": [{"member": "AcOH [acetic acid]", "note": "[C₂H₃O₂]* + HfCp₂Me₂ → Me* + [C₂H₃O₂]Hf(C₅H₅)₂Me, where the inhibitor's group is in square brackets.", "r²SCAN+rVV10": 0.3, "rev-vdW-DF2": 0.33, "optB88-vdW": 0.1, "HSE06-D3(BJ)": 0.28, "ωB97M-V": 0.29}, {"member": "BuPO₃H₂ [butylphosphonic acid]", "note": "[C₄H₉O₃P]H* + HfCp₂Me₂ → [C₄H₉O₃P]Hf(C₅H₅)₂Me* + CH₄, where the inhibitor's group is in square brackets.", "r²SCAN+rVV10": -0.14, "rev-vdW-DF2": -0.06, "optB88-vdW": -0.4, "HSE06-D3(BJ)": -0.12, "ωB97M-V": -0.17}, {"member": "Si(nPr)(OMe)₃ [trimethoxy(propyl)silane]", "note": "O–[C₅H₁₃O₂Si]* + HfCp₂Me₂ → O–Hf(C₅H₅)₂Me* + [C₅H₁₃O₂Si]Me, where the inhibitor's group is in square brackets. Its top is a constrained structure, and no saddle.", "r²SCAN+rVV10": 2.6, "rev-vdW-DF2": 2.79, "optB88-vdW": 2.46, "HSE06-D3(BJ)": 2.81, "ωB97M-V": 2.35}, {"member": "SiMe₂(NMe₂)₂ [bis(dimethylamino)dimethylsilane]", "note": "O–H* + HfCp₂Me₂ → O–Hf(C₅H₅)₂Me* + CH₄.", "r²SCAN+rVV10": 0.63, "rev-vdW-DF2": 0.83, "optB88-vdW": 0.48, "HSE06-D3(BJ)": 0.75, "ωB97M-V": 0.49}, {"member": "SiMe₃(NMe₂) [(dimethylamino)trimethylsilane]", "note": "O–H* + HfCp₂Me₂ → O–Hf(C₅H₅)₂Me* + CH₄. Its top is a constrained structure, and no saddle.", "r²SCAN+rVV10": 1.95, "rev-vdW-DF2": 2.26, "optB88-vdW": 1.77, "HSE06-D3(BJ)": 2.03, "ωB97M-V": 1.57}], "agreement": {"margin": 0.1, "all methods": {"on_each_member's_sign": {"agree": 3, "disagree": 0, "too_close_to_tell": 2}, "on_each_pair's_order": {"agree": 10, "disagree": 0}}, "rev-vdW-DF2 against r²SCAN+rVV10": {"on_each_member's_sign": {"agree": 4, "disagree": 0, "too_close_to_tell": 1}, "on_each_pair's_order": {"agree": 10, "disagree": 0}, "mean_difference": 0.162, "mean_absolute_difference_as_percent_of_the_mean_size": 14.4, "mean_absolute_difference_in_changes_between_members_as_percent_of_their_mean_size": 9.5}, "optB88-vdW against r²SCAN+rVV10": {"on_each_member's_sign": {"agree": 4, "disagree": 0, "too_close_to_tell": 1}, "on_each_pair's_order": {"agree": 10, "disagree": 0}, "mean_difference": -0.186, "mean_absolute_difference_as_percent_of_the_mean_size": 16.5, "mean_absolute_difference_in_changes_between_members_as_percent_of_their_mean_size": 4.1}, "HSE06-D3(BJ) against r²SCAN+rVV10": {"on_each_member's_sign": {"agree": 5, "disagree": 0}, "on_each_pair's_order": {"agree": 10, "disagree": 0}, "mean_difference": 0.082, "mean_absolute_difference_as_percent_of_the_mean_size": 8.0, "mean_absolute_difference_in_changes_between_members_as_percent_of_their_mean_size": 7.9}, "ωB97M-V against r²SCAN+rVV10": {"on_each_member's_sign": {"agree": 5, "disagree": 0}, "on_each_pair's_order": {"agree": 10, "disagree": 0}, "mean_difference": -0.162, "mean_absolute_difference_as_percent_of_the_mean_size": 14.4, "mean_absolute_difference_in_changes_between_members_as_percent_of_their_mean_size": 13.5}}}, {"quantity": "the whole precursor's adsorption energy on the layer with one molecule missing, in eV", "methods_and_checks": ["Plane-wave PAW DFT on slabs in the DFT code. Learned potentials proposed the structures, r²SCAN+rVV10 converged them, and any other method is a single point on those. Energies have no zero-point terms. Each member has the fastest of its searched reactions, by transition-state theory at 250 °C and 10 Pa, so the sort can change along the series. A product can fall back until its by-product leaves, or until a further step uses it up, which is assumed to take a second. An H atom that splits off an arriving molecule on a metal is assumed not to return. The layer is one packing in a small periodic cell, on an ideal slab, and a missing molecule repeats in every cell. A real layer has a range of gaps, and boundaries and dirt, and can spread aside to make room. A co-reactant can also change it, as by hydrolysing a silane's remaining ligands. So these numbers don't say whether a real film grows. No barrier in a layer has been checked against a measurement. Forty cases on layers were searched again, from another seed and with twice the effort. In r²SCAN+rVV10, 76 bound states moved by 0.06 eV on average (5% of the binding), and three were lower by 0.2 to 0.9 eV. 126 reactions' tops moved by 0.15 eV (13% of their mean distance from the gas's level): 12 were lower by 0.2 to 1.3 eV, and 14 higher by 0.2 to 1.0. So the fastest rate at 250 °C moved over a hundredfold on 17 of 75 faces. Both searches share their potentials and their rules for sites, and can miss the same path. These are calculated steps on ideal slabs, and no forecast of whether or where a film grows, even where the methods agree. A rule that we built on such steps called 22 of 50 published cases of selective deposition rightly (44%), where always saying “no selectivity” gets 25."], "members": [{"member": "AcOH [acetic acid]", "r²SCAN+rVV10": -0.78, "rev-vdW-DF2": -0.69, "optB88-vdW": -1.02, "HSE06-D3(BJ)": -0.85, "ωB97M-V": -0.89}, {"member": "BuPO₃H₂ [butylphosphonic acid]", "r²SCAN+rVV10": -0.8, "rev-vdW-DF2": -0.76, "optB88-vdW": -1.14, "HSE06-D3(BJ)": -0.91, "ωB97M-V": -0.93}, {"member": "Si(nPr)(OMe)₃ [trimethoxy(propyl)silane]", "r²SCAN+rVV10": -0.77, "rev-vdW-DF2": -0.72, "optB88-vdW": -1.07, "HSE06-D3(BJ)": -0.84, "ωB97M-V": -0.89}, {"member": "SiMe₂(NMe₂)₂ [bis(dimethylamino)dimethylsilane]", "r²SCAN+rVV10": -0.82, "rev-vdW-DF2": -0.73, "optB88-vdW": -1.1, "HSE06-D3(BJ)": -0.94, "ωB97M-V": -0.96}, {"member": "SiMe₃(NMe₂) [(dimethylamino)trimethylsilane]", "r²SCAN+rVV10": -0.78, "rev-vdW-DF2": -0.7, "optB88-vdW": -1.03, "HSE06-D3(BJ)": -0.86, "ωB97M-V": -0.89}], "agreement": {"margin": 0.1, "all methods": {"on_each_member's_sign": {"agree": 5, "disagree": 0}, "on_each_pair's_order": {"agree": 0, "disagree": 0, "too_close_to_tell": 10}}, "rev-vdW-DF2 against r²SCAN+rVV10": {"on_each_member's_sign": {"agree": 5, "disagree": 0}, "on_each_pair's_order": {"agree": 0, "disagree": 0, "too_close_to_tell": 10}, "mean_difference": 0.07, "mean_absolute_difference_as_percent_of_the_mean_size": 8.9, "mean_absolute_difference_in_changes_between_members_as_percent_of_their_mean_size": null}, "optB88-vdW against r²SCAN+rVV10": {"on_each_member's_sign": {"agree": 5, "disagree": 0}, "on_each_pair's_order": {"agree": 0, "disagree": 0, "too_close_to_tell": 10}, "mean_difference": -0.282, "mean_absolute_difference_as_percent_of_the_mean_size": 35.7, "mean_absolute_difference_in_changes_between_members_as_percent_of_their_mean_size": null}, "HSE06-D3(BJ) against r²SCAN+rVV10": {"on_each_member's_sign": {"agree": 5, "disagree": 0}, "on_each_pair's_order": {"agree": 0, "disagree": 0, "too_close_to_tell": 10}, "mean_difference": -0.09, "mean_absolute_difference_as_percent_of_the_mean_size": 11.4, "mean_absolute_difference_in_changes_between_members_as_percent_of_their_mean_size": null}, "ωB97M-V against r²SCAN+rVV10": {"on_each_member's_sign": {"agree": 5, "disagree": 0}, "on_each_pair's_order": {"agree": 0, "disagree": 0, "too_close_to_tell": 10}, "mean_difference": -0.122, "mean_absolute_difference_as_percent_of_the_mean_size": 15.4, "mean_absolute_difference_in_changes_between_members_as_percent_of_their_mean_size": null}}}, {"quantity": "the energy of the fastest reaction's top on the layer with one molecule missing, from the reactants, in eV", "methods_and_checks": ["Plane-wave PAW DFT on slabs in the DFT code. Learned potentials proposed the structures, r²SCAN+rVV10 converged them, and any other method is a single point on those. Energies have no zero-point terms. Each member has the fastest of its searched reactions, by transition-state theory at 250 °C and 10 Pa, so the sort can change along the series. A product can fall back until its by-product leaves, or until a further step uses it up, which is assumed to take a second. An H atom that splits off an arriving molecule on a metal is assumed not to return. The layer is one packing in a small periodic cell, on an ideal slab, and a missing molecule repeats in every cell. A real layer has a range of gaps, and boundaries and dirt, and can spread aside to make room. A co-reactant can also change it, as by hydrolysing a silane's remaining ligands. So these numbers don't say whether a real film grows. No barrier in a layer has been checked against a measurement. Forty cases on layers were searched again, from another seed and with twice the effort. In r²SCAN+rVV10, 76 bound states moved by 0.06 eV on average (5% of the binding), and three were lower by 0.2 to 0.9 eV. 126 reactions' tops moved by 0.15 eV (13% of their mean distance from the gas's level): 12 were lower by 0.2 to 1.3 eV, and 14 higher by 0.2 to 1.0. So the fastest rate at 250 °C moved over a hundredfold on 17 of 75 faces. Both searches share their potentials and their rules for sites, and can miss the same path. These are calculated steps on ideal slabs, and no forecast of whether or where a film grows, even where the methods agree. A rule that we built on such steps called 22 of 50 published cases of selective deposition rightly (44%), where always saying “no selectivity” gets 25."], "members": [{"member": "AcOH [acetic acid]", "note": "O–H* + HfCp₂Me₂ → O–Hf(C₅H₅)₂Me* + CH₄.", "r²SCAN+rVV10": -0.04, "rev-vdW-DF2": -0.02, "optB88-vdW": -0.34, "HSE06-D3(BJ)": -0.08, "ωB97M-V": -0.01}, {"member": "BuPO₃H₂ [butylphosphonic acid]", "note": "[C₄H₉O₃P]H* + HfCp₂Me₂ → [C₄H₉O₃P]Hf(C₅H₅)₂Me* + CH₄, where the inhibitor's group is in square brackets.", "r²SCAN+rVV10": -0.14, "rev-vdW-DF2": -0.05, "optB88-vdW": -0.53, "HSE06-D3(BJ)": -0.17, "ωB97M-V": -0.28}, {"member": "Si(nPr)(OMe)₃ [trimethoxy(propyl)silane]", "note": "O–H* + HfCp₂Me₂ → O–Hf(C₅H₅)₂Me* + CH₄.", "r²SCAN+rVV10": 0.07, "rev-vdW-DF2": 0.27, "optB88-vdW": -0.15, "HSE06-D3(BJ)": 0.15, "ωB97M-V": -0.01}, {"member": "SiMe₂(NMe₂)₂ [bis(dimethylamino)dimethylsilane]", "note": "O–H* + HfCp₂Me₂ → O–Hf(C₅H₅)₂Me* + CH₄.", "r²SCAN+rVV10": 0.01, "rev-vdW-DF2": 0.1, "optB88-vdW": -0.27, "HSE06-D3(BJ)": -0.08, "ωB97M-V": -0.09}, {"member": "SiMe₃(NMe₂) [(dimethylamino)trimethylsilane]", "note": "O–H* + HfCp₂Me₂ → O–Hf(C₅H₅)₂Me* + CH₄.", "r²SCAN+rVV10": 0.25, "rev-vdW-DF2": 0.4, "optB88-vdW": 0.07, "HSE06-D3(BJ)": 0.29, "ωB97M-V": 0.23}], "agreement": {"margin": 0.1, "all methods": {"on_each_member's_sign": {"agree": 0, "disagree": 1, "too_close_to_tell": 4}, "on_each_pair's_order": {"agree": 5, "disagree": 0, "too_close_to_tell": 5}}, "rev-vdW-DF2 against r²SCAN+rVV10": {"on_each_member's_sign": {"agree": 1, "disagree": 0, "too_close_to_tell": 4}, "on_each_pair's_order": {"agree": 7, "disagree": 0, "too_close_to_tell": 3}, "mean_difference": 0.11, "mean_absolute_difference_as_percent_of_the_mean_size": 107.8, "mean_absolute_difference_in_changes_between_members_as_percent_of_their_mean_size": 47.2}, "optB88-vdW against r²SCAN+rVV10": {"on_each_member's_sign": {"agree": 1, "disagree": 0, "too_close_to_tell": 4}, "on_each_pair's_order": {"agree": 7, "disagree": 0, "too_close_to_tell": 3}, "mean_difference": -0.274, "mean_absolute_difference_as_percent_of_the_mean_size": 268.6, "mean_absolute_difference_in_changes_between_members_as_percent_of_their_mean_size": 56.2}, "HSE06-D3(BJ) against r²SCAN+rVV10": {"on_each_member's_sign": {"agree": 2, "disagree": 0, "too_close_to_tell": 3}, "on_each_pair's_order": {"agree": 6, "disagree": 0, "too_close_to_tell": 4}, "mean_difference": -0.008, "mean_absolute_difference_as_percent_of_the_mean_size": 54.9, "mean_absolute_difference_in_changes_between_members_as_percent_of_their_mean_size": 47.2}, "ωB97M-V against r²SCAN+rVV10": {"on_each_member's_sign": {"agree": 2, "disagree": 0, "too_close_to_tell": 3}, "on_each_pair's_order": {"agree": 6, "disagree": 0, "too_close_to_tell": 4}, "mean_difference": -0.062, "mean_absolute_difference_as_percent_of_the_mean_size": 72.5, "mean_absolute_difference_in_changes_between_members_as_percent_of_their_mean_size": 47.2}}}]}